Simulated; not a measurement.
{"formula": "Ba5P8", "space_group": "C2/m", "property": "effective masses", "method": {"name": "r²SCAN+rVV10 without spin–orbit coupling or phonons, as the bare bands' conductivity masses, averaged over each edge's carriers at 300 K", "program": "The DFT code and BoltzTraP2 26.3.1", "known_error": "In our tests against HSE06 with spin–orbit coupling, r²SCAN's mean masses were 8% off for the electrons of 12 semiconductors and 13% off for the holes of nine, which were mostly too light."}, "notes": ["A carrier's mass is the harmonic mean over directions.", "The distance to the next band is the least at one k-point, among the states within 0.1 eV of the edge.", "Coordinates of k are in the reciprocal axes of the conventional cell."], "caution": "The crystal's structure or ground state is in some doubt; see the notes after the results.", "values": {"electron_mass_mₑ": 0.6, "electron_masses_by_direction_mₑ": {"at 12° from [101]": 0.37, "at 17° from [10−1]": 0.81, "along b": 0.93}, "electron_density_of_states_mass_mₑ": 0.85, "effective_density_of_conduction_states_at_300_K_per_cm3": 2e+19, "conduction_bottom_at": "zone-boundary point k = (0, 0, 0.5)", "distance_to_the_next_conduction_band_eV": 0.29, "hole_mass_mₑ": 0.88, "hole_masses_by_direction_mₑ": {"at 3° from a": 0.47, "at 3° from the normal to the ab plane": 1.4, "along b": 1.7}, "hole_density_of_states_mass_mₑ": 1.6, "effective_density_of_valence_states_at_300_K_per_cm3": 5.3e+19, "valence_top_at": "near k = (0.64, 0, −0.42)", "distance_to_the_next_valence_band_eV": 0.23}, "structure": {"cell": {"a": 7.588, "b": 12.985, "c": 8.203, "beta": 108.06}, "sites": [["Ba", "2a", 0, 0, 0], ["Ba", "4g", 0, 0.3225, 0], ["Ba", "4h", 0, 0.1645, 0.5], ["P", "4i", 0.3016, 0, 0.7364], ["P", "4i", 0.4481, 0, 0.3416], ["P", "8j", 0.216, 0.359, 0.7292]], "relaxed_in": "r²SCAN+rVV10", "starting_structure": "a guess, made by putting other elements into another crystal's structure, and relaxing or resizing it with learned potentials"}, "ground_state": {"method": "r²SCAN+rVV10", "program": "dft", "energy_above_hull_meV_per_atom": 89, "magnetic_order": "none"}, "notes_on_the_results": {"notes": ["The remaining notes are on the crystal's structure and ground state.", "At its size, the gap in r²SCAN+rVV10 is typically 20 to 40% too narrow, by our tests, and can be under half the real one."]}, "run_times": {"this_property": ["r²SCAN+rVV10 single point with band energies, 6 runs (13 atoms, 3×3×3 k-mesh): from 9 s (bands at 55 k-points) to 20 s (bands at 320 k-points) on 16 vCPUs (AMD EPYC), summing to 84 s.", "r²SCAN+rVV10 single point with band energies (13 atoms, 3×3×3 k-mesh, bands at 1 k-point): 4 s on 4 vCPUs (AMD EPYC).", "BoltzTraP2, band interpolation and Boltzmann transport (13 atoms, 6 bands, 651 irreducible k-points): 28 s on 4 vCPUs (AMD EPYC).", "Together these used 25 vCPU-minutes."]}}